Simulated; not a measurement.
{"step": "Al(CH3CH(CH2)CH3)* → Al* + CH3CH(CH2)CH3*", "abbreviations": {"CH3CH(CH2)CH3": "isobutyl, C4H9"}, "face": "Al₃Ti(110)", "method": "r²SCAN+rVV10 single points in two plane-wave PAW programs, our DFT code and VASP 6.6.1 (at 600 eV, mostly on its GW or hard potentials, with real-space projectors and from a rough start in RPBE), on a saddle and the minima on its two sides, as rev-vdW-DF2 made them from a learned potential's path. They share the slab of 84 atoms, the k-mesh and the smearing. Both values are without spin, so that they can be compared. rev-vdW-DF2 found no moment at the saddle, though r²SCAN may have a lower, magnetic state. The minima needn't be the lowest states of the reactants and products, and a star marks what is adsorbed. This tests the programs, and says nothing of the functional's own error.", "bonded": {"before": "Al to 4 Al and 1 Ti", "top": "Al to 4 Al and 1 Ti; C to 1 Al", "after": "Al to 5 Al; C to 1 Al"}, "top_above_the_minimum_before_it_eV": {"our DFT code": 1.175, "VASP": 1.17, "difference": "0.005 eV, 0.4% of their mean size"}, "top_above_the_minimum_after_it_eV": {"our DFT code": 0.668, "VASP": 0.671, "difference": "0.003 eV, 0.4% of their mean size"}, "run_times": ["r²SCAN+rVV10 single point on a slab in our DFT code, with a search for lower electronic states, 3 runs (98 atoms): 134 to 357 s each on 16 vCPUs (AMD EPYC, Intel Xeon)."]}